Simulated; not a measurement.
{"series": "Adsorption of the methylaluminium chlorides on GaN(10-10), with one OH on each top Ga and one H on each top N", "what_changes": "the number of Cl", "about": "These values are gathered from the members' own records, and the series may have further members that aren't given here. A pair of members is compared in the methods that have both. The methods disagree on it if two put it in opposite orders, each by more than any stated margin, and it's otherwise too close to tell if one is within that margin. Signs are counted likewise. A percentage is null where the mean size is within the margin. Agreement between methods doesn't show that they're right.", "quantities": [{"quantity": "adsorption energy, in eV", "methods_and_checks": ["Plane-wave PAW DFT, with one adsorbate in a periodic slab's cell. A learned potential proposed the poses, r²SCAN+rVV10 relaxed the best, and the other functionals took its lowest structure, which they relaxed again on metals and left as it was elsewhere, so another form may be lower in them. Each value is for the lowest structure found in which the adsorbate stays whole, counted from the clean slab and the free adsorbate, and is negative for binding. A member that reacted in every start, or in effect in its lowest structure, is missing. Reactions weren't searched for and no barrier was calculated, so a member with no remark on a lower product may be only metastable too. Members can also differ in their cell, as each one's coverage shows, and unlike surfaces in their slab's thickness and in how fully they're ended."], "members": [{"member": "AlMe3", "note": "1.0 per nm²; Al bonded to the surface's O at 1.89 Å; counted from the monomer, though its vapour can be largely dimers; its class is unchecked against measurements", "r²SCAN+rVV10": -1.55, "rev-vdW-DF2": -1.29, "RPBE-D3": -1.22, "HSE06-D3": -1.56, "ωB97M-V": -1.51}, {"member": "AlMe2Cl", "note": "1.0 per nm²; Al bonded to the surface's O at 1.86 Å, hydrogen-bonded; counted from the monomer, though its vapour can be largely dimers; its class is unchecked against measurements", "r²SCAN+rVV10": -1.95, "rev-vdW-DF2": -1.69, "RPBE-D3": -1.6, "HSE06-D3": -1.99, "ωB97M-V": -1.93}, {"member": "AlCl3", "note": "1.0 per nm²; Al bonded to the surface's O at 1.79 Å, hydrogen-bonded; counted from the monomer, though its vapour can be largely dimers; the search also met a lower product of a reaction, at -2.65 eV in r²SCAN+rVV10; its class is unchecked against measurements", "r²SCAN+rVV10": -2.43, "rev-vdW-DF2": -2.14, "RPBE-D3": -2.03, "HSE06-D3": -2.51, "ωB97M-V": -2.4}], "agreement": {"margin": 0.05, "all methods": {"on_each_member's_sign": {"agree": 3, "disagree": 0}, "on_each_pair's_order": {"agree": 3, "disagree": 0}}, "rev-vdW-DF2 against r²SCAN+rVV10": {"on_each_member's_sign": {"agree": 3, "disagree": 0}, "on_each_pair's_order": {"agree": 3, "disagree": 0}, "mean_difference": 0.27, "mean_absolute_difference_as_percent_of_the_mean_size": 13.7, "mean_absolute_difference_in_changes_between_members_as_percent_of_their_mean_size": 3.4}, "RPBE-D3 against r²SCAN+rVV10": {"on_each_member's_sign": {"agree": 3, "disagree": 0}, "on_each_pair's_order": {"agree": 3, "disagree": 0}, "mean_difference": 0.36, "mean_absolute_difference_as_percent_of_the_mean_size": 18.2, "mean_absolute_difference_in_changes_between_members_as_percent_of_their_mean_size": 8.0}, "HSE06-D3 against r²SCAN+rVV10": {"on_each_member's_sign": {"agree": 3, "disagree": 0}, "on_each_pair's_order": {"agree": 3, "disagree": 0}, "mean_difference": -0.0433, "mean_absolute_difference_as_percent_of_the_mean_size": 2.2, "mean_absolute_difference_in_changes_between_members_as_percent_of_their_mean_size": 8.0}, "ωB97M-V against r²SCAN+rVV10": {"on_each_member's_sign": {"agree": 3, "disagree": 0}, "on_each_pair's_order": {"agree": 3, "disagree": 0}, "mean_difference": 0.03, "mean_absolute_difference_as_percent_of_the_mean_size": 1.5, "mean_absolute_difference_in_changes_between_members_as_percent_of_their_mean_size": 2.3}}}]}